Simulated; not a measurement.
{"series": "Adsorption of light diatomic gases on Ir(111), with a quarter layer of O in fcc hollows (2×2)", "what_changes": "the molecule", "about": "These values are gathered from the members' own records, and the series may have further members that aren't given here. A pair of members is compared in the methods that have both. The methods disagree on it if two put it in opposite orders, each by more than any stated margin, and it's otherwise too close to tell if one is within that margin. Signs are counted likewise. A percentage is null where the mean size is within the margin. Agreement between methods doesn't show that they're right.", "quantities": [{"quantity": "adsorption energy, in eV", "methods_and_checks": ["Plane-wave PAW DFT, with one adsorbate in a periodic slab's cell. A learned potential proposed the poses, r²SCAN+rVV10 relaxed the best, and the other functionals took its lowest structure, which they relaxed again on metals and left as it was elsewhere, so another form may be lower in them. Each value is for the lowest structure found in which the adsorbate stays whole, counted from the clean slab and the free adsorbate, and is negative for binding. A member that reacted in every start, or in effect in its lowest structure, is missing. Reactions weren't searched for and no barrier was calculated, so a member with no remark on a lower product may be only metastable too. Members can also differ in their cell, as each one's coverage shows, and unlike surfaces in their slab's thickness and in how fully they're ended."], "members": [{"member": "N2", "note": "1.0 per nm²; N bonded to the surface's Ir at 1.93 Å; its class is unchecked against measurements", "r²SCAN+rVV10": -0.84, "rev-vdW-DF2": -0.71, "vdW-DF2": -0.35, "RPBE": -0.24}, {"member": "CO", "note": "1.0 per nm²; C bonded to the surface's Ir at 1.84 Å; its class is unchecked against measurements", "r²SCAN+rVV10": -2.39, "rev-vdW-DF2": -2.16, "vdW-DF2": -1.65, "RPBE": -1.75}, {"member": "NO", "note": "1.0 per nm²; N bonded to the surface's Ir at 1.75 Å; its class is unchecked against measurements", "r²SCAN+rVV10": -2.25, "rev-vdW-DF2": -2.23, "vdW-DF2": -1.72, "RPBE": -1.74}, {"member": "O2", "note": "1.0 per nm²; O bonded to the surface's Ir at 1.99 Å; its class is unchecked against measurements", "r²SCAN+rVV10": -1.24, "rev-vdW-DF2": -1.26, "vdW-DF2": -1.01, "RPBE": -0.47}], "agreement": {"margin": 0.05, "all methods": {"on_each_member's_sign": {"agree": 4, "disagree": 0}, "on_each_pair's_order": {"agree": 5, "disagree": 1}}, "rev-vdW-DF2 against r²SCAN+rVV10": {"on_each_member's_sign": {"agree": 4, "disagree": 0}, "on_each_pair's_order": {"agree": 5, "disagree": 1}, "mean_difference": 0.09, "mean_absolute_difference_as_percent_of_the_mean_size": 6.0, "mean_absolute_difference_in_changes_between_members_as_percent_of_their_mean_size": 15.2}, "vdW-DF2 against r²SCAN+rVV10": {"on_each_member's_sign": {"agree": 4, "disagree": 0}, "on_each_pair's_order": {"agree": 5, "disagree": 1}, "mean_difference": 0.498, "mean_absolute_difference_as_percent_of_the_mean_size": 29.6, "mean_absolute_difference_in_changes_between_members_as_percent_of_their_mean_size": 27.7}, "RPBE against r²SCAN+rVV10": {"on_each_member's_sign": {"agree": 4, "disagree": 0}, "on_each_pair's_order": {"agree": 5, "disagree": 0, "too_close_to_tell": 1}, "mean_difference": 0.63, "mean_absolute_difference_as_percent_of_the_mean_size": 37.5, "mean_absolute_difference_in_changes_between_members_as_percent_of_their_mean_size": 14.5}}}]}